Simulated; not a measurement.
{"reaction": "HfCpCl3 + SiH3OH → Hf(OSiH3)Cl3 + CpH", "site": "SiH3OH stands for a lone silanol, in its smallest model. The surface is silica.", "what": "Exchange. It breaks Hf–C and H–O, and makes Hf–O and H–C.", "abbreviations": {"CpH": "cyclopentadiene, C5H6", "Cp": "cyclopentadienyl, C5H5"}, "about": "In area-selective deposition, unwanted growth often starts at a few sites or flaws of the surface that should stay bare. This is one first reaction at such a site, of a precursor, a fragment of one, an inhibitor, a co-reactant or a by-product. The second reactant is a small molecule that stands for one site of a surface, and its other groups only cap the bonds that would go on into the solid. It's free in the gas, so it lacks the solid's stiffness, crowding and neighbouring sites, and a cap that bends round and binds can set a value or a trend. Each molecule is taken as a monomer, though some dimerise, as many of Al's do. The entropies and rates are those of two free molecules, so they don't give a chance of sticking to a surface. The reaction was listed by rule, so the same pair may react faster in another way, and its molecules may never have been made. A complex may be held by a cap, and needn't be the lowest. Formulas show which atoms were joined at the start, and no multiple bonds.", "method": {"program": "PySCF 2.15.1, in Gaussian basis sets with density fitting. Elements beyond Kr have scalar-relativistic core potentials, and lighter ones no relativity.", "search": "The learned potential OrbMol-v2 searched each molecule's shapes, conformers and spins. It sought the path from random guesses with the bonds half made, and by drawing the free molecules together, and followed each saddle down on both sides. Isomers of one complex are taken to interconvert freely.", "structures": "The lowest few forms of each molecule and the lowest path's saddles were relaxed in ωB97X-D3(BJ), in def2-TZVP with def2-SVP on C and H. So were that path's intermediates, and the reactants' complex and the deepest one where the potential binds them by over 34 kJ/mol, in one whole spin. That functional also gave the harmonic vibrations (by finite differences), the dipoles, the Mayer bond orders and the Hirshfeld charges, whose free atoms are spherical, spin-restricted Hartree–Fock ones.", "energies": "Single points on those structures in def2-TZVPD, with no counterpoise correction. ωB97M-V is the main method, and each molecule has the spin that is lowest in it. Open shells are unrestricted, and so is a singlet saddle, pair's complex or molecule with a partly filled d shell, where ωB97X-D3(BJ) finds that lower. Those states were tested for stability only in that functional, from which the others start. The d⁰ molecules of Cr, Ru and Os were tested too, unless a doubt says otherwise, but are taken as open shells only where all four functionals prefer that by 8 kJ/mol or more, since exact exchange favours it. Other singlet molecules are restricted and untested. r²SCAN has no exact exchange, and usually puts barriers too low. Spin–orbit coupling is left out, but for the levels of free O, OH and halogen atoms, which are from separate first-order PBE0 runs in our DFT code.", "CCSD(T)": "On restricted Hartree–Fock orbitals with a frozen core, in def2-TZVPP, plus MP2's change on going to def2-QZVPP. It isn't extrapolated to a complete basis. Transition metals' outer s and p shells, and the d shells of Ga to Br and In to I, are correlated in these valence bases with no counterpoise correction, which overbinds their saddles and complexes (by up to 26 kJ/mol, or 39%, in a few tests in MP2).", "thermal_terms": "Ideal gases at 1 bar, of rigid rotors with unscaled harmonic vibrations, each in one conformer. The entropy of modes under about 100 cm⁻¹ is damped by Grimme's formula. All the methods share these terms.", "rates": "Transition-state theory from the free reactants over each saddle, with Eckart's tunnelling. That is in series with their meeting, as hard spheres 5 Å across, and with the products' parting, by detailed balance with such a meeting (or for a single product, with its falling apart at kT/h). They're forward rates, in the limit of high pressure, with any complex in a steady state. An error of 10 kJ/mol changes one eightfold at 300 °C. The shared entropies' error can be tenfold too, and isn't in the spread."}, "known_errors": ["Against measurements on small molecules, ωB97M-V missed three of our five marks. Its reaction enthalpies are off by 7 kJ/mol on average (8%) in 27 cases with no transition metal, which passed, and by 20 (24%) in 14 with one, which missed. Its 16 rates of abstraction are off threefold on average, which passed. Its 12 other rates are off twentyfold, and their changes between like cases by 106%, which missed. The worst are its only two of transition metals: Ti(NMe2)4 with NH3 is ten million times too slow, for no known reason, and Fe(CO)4 with H2, which changes spin, 20,000 times too fast. Its 20 activation energies are off by 7 kJ/mol (42%), which missed. In that order CCSD(T), which lacks that Ti case, is off by 6%, 16%, elevenfold, eightfold and 21%. Four more cases have no calculated rate. Nearly all the rates are of silanes and germanes, and none is of Mo, W, Ru, Rh or Ir, nor of an exchange between centres, a silylation, an addition to an oxo or a transfer of O.", "In 47 random cases with a rate, most of them small, a separate search from other random starts gave one over ten times higher in 1 (2%), by 300,000 times, and over ten times lower in 2.", "DFT refines only the potential's lowest saddle for a stage, unless that fails. ", "No site's model was checked against a measurement on a surface. So a small difference between two sites may be chance."], "molecules": {"HfCpCl3": {"spin": "singlet", "reacting_bonds": ["Hf–C 2.47 Å, order 0.37; summed over that group's 5 donor atoms, 1.82"], "charges_e": ["Hf +0.56"], "dipole_D": 4.32, "symmetry_number": 1}, "SiH3OH": {"spin": "singlet", "reacting_bonds": ["H–O 0.96 Å, order 0.94"], "dipole_D": 1.35, "symmetry_number": 1}, "Hf(OSiH3)Cl3": {"spin": "singlet", "reacting_bonds": ["Hf–O 1.90 Å, order 1.11"], "charges_e": ["Hf +0.74"], "dipole_D": 2.04, "symmetry_number": 3}, "CpH": {"spin": "singlet", "reacting_bonds": ["H–C 1.11 Å, order 0.92"], "dipole_D": 0.49, "symmetry_number": 2}}, "reaction_enthalpy_at_298_K_kJ_mol": {"ωB97M-V": 6.4, "PW6B95-D3(BJ)": 11.5, "PBE0-D3(BJ)": 9.1, "r²SCAN-D4": -1.9, "CCSD(T)": 4.7, "range": "13.4 kJ/mol, of values near zero", "signs": "too near zero to tell"}, "of_which_zero_point_kJ_mol": -2.9, "reaction_entropy_at_298_K_J_mol_K": 13.2, "ωB97M-V_reaction_free_energy_at_1_bar_kJ_mol": {"100 °C": 2.1, "200 °C": 1.8, "300 °C": 1.7, "400 °C": 1.8}, "paths": [{"whole_spin": "singlet", "tries": 128, "path": "The lowest found. A lower one may exist.", "stages": [{"saddle_between": "the reactants' complex and the products' complex, by descents on the potential, whose saddle is like this one", "imaginary_mode_cm-1": "1176i", "enthalpy_over_the_free_reactants_at_298_K_kJ_mol": {"ωB97M-V": 66.8, "PW6B95-D3(BJ)": 70.4, "PBE0-D3(BJ)": 59.0, "r²SCAN-D4": 45.5, "range": "24.9 kJ/mol, 41% of their mean size", "signs": "agree"}, "of_which_zero_point_kJ_mol": -10.1, "entropy_at_298_K_J_mol_K": -177.7, "parting": ["Hf–C 2.55 Å, order 0.34; summed over that group's 5 donor atoms, 0.78", "H–O 1.29 Å, order 0.33"], "forming": ["Hf–O 2.07 Å, order 0.65", "H–C 1.35 Å, order 0.52"], "charge_on_the_first_reactants_atoms_e": 0.05, "structure_Å": "Hf 0.00 0.00 0.00; C -1.02 -1.86 -1.58; H -0.37 -2.67 -1.26; C -2.08 -1.25 -0.78; H -2.35 -1.55 0.24; C -2.78 -0.36 -1.58; H -3.61 0.27 -1.26; C -2.13 -0.31 -2.87; H -2.57 0.13 -3.77; C -1.10 -1.32 -2.86; H -0.44 -1.56 -3.69; Cl 0.30 -1.90 1.39; Cl -0.91 1.51 1.53; Cl 2.28 0.49 -0.27; O -0.36 1.17 -1.67; H -1.25 0.59 -2.39; Si 0.42 2.51 -2.26; H -0.55 3.22 -3.13; H 0.83 3.38 -1.13; H 1.60 2.10 -3.07"}], "lowest_complexes_found": [{"what": "the reactants' complex", "enthalpy_over_the_free_reactants_at_298_K_kJ_mol": {"ωB97M-V": -48.3, "PW6B95-D3(BJ)": -46.7, "PBE0-D3(BJ)": -42.2, "r²SCAN-D4": -41.2, "range": "7.1 kJ/mol, 16% of their mean size", "signs": "agree"}, "entropy_at_298_K_J_mol_K": -181.2, "parting": ["Hf–C 2.47 Å, order 0.38; summed over that group's 5 donor atoms, 1.89", "H–O 0.97 Å, order 0.89"], "forming": ["Hf–O 2.30 Å, order 0.36", "H–C 3.38 Å, order 0.00"], "charge_on_the_first_reactants_atoms_e": -0.12}]}], "rates": {"°C": [100, 200, 300, 400], "log10_rate_constant_cm3_per_molecule_and_s": {"ωB97M-V": [-24.7, -22.8, -21.4, -20.5], "PW6B95-D3(BJ)": [-25.2, -23.2, -21.8, -20.8], "PBE0-D3(BJ)": [-23.6, -21.9, -20.7, -19.9], "r²SCAN-D4": [-21.7, -20.4, -19.5, -18.8], "range": [3.5, 2.8, 2.3, 2.0]}, "ωB97M-V_log10_chance_per_collision": [-15.2, -13.3, -12.1, -11.1], "ωB97M-V_limited_at_300_°C_by": "a saddle", "ωB97M-V_tunnelling_factor_at_the_highest_saddle": [2.7, 1.8, 1.5, 1.3]}, "run_times": ["search over shapes, conformers and spins, with the learned potential OrbMol-v2, 4 runs (6 to 14 atoms): 14 to 55 s each on 4 vCPUs (AMD EPYC).", "ωB97X-D3(BJ) relaxations and vibrations, and single points in four functionals, in PySCF, 2 runs (9 to 14 atoms): 505 to 1,043 s each on 8 vCPUs (AMD EPYC, Intel Xeon).", "ωB97X-D3(BJ) relaxations and vibrations, and single points in four functionals, in PySCF, 2 runs (6 to 11 atoms): 55 to 154 s each on 4 vCPUs (AMD EPYC).", "search for a reaction's path, with the learned potential OrbMol-v2, 2 runs (20 atoms): 416 to 776 s each on 16 vCPUs (AMD EPYC, Intel Xeon).", "ωB97X-D3(BJ) saddle search and vibrations, and single points in four functionals, in PySCF (20 atoms): 1,034 s on 16 vCPUs (AMD EPYC).", "ωB97X-D3(BJ) relaxation of a complex, its vibrations, and single points in four functionals, in PySCF (20 atoms): 1,599 s on 16 vCPUs (AMD EPYC).", "CCSD(T) in a triple-zeta basis, and MP2 in that and a quadruple-zeta one, in PySCF (14 atoms): 5,719 s on 32 vCPUs (AMD EPYC).", "CCSD(T) in a triple-zeta basis, and MP2 in that and a quadruple-zeta one, in PySCF (6 atoms): 28 s on 4 vCPUs (AMD EPYC).", "CCSD(T) in a triple-zeta basis, and MP2 in that and a quadruple-zeta one, in PySCF (9 atoms): 1,004 s on 16 vCPUs (AMD EPYC).", "CCSD(T) in a triple-zeta basis, and MP2 in that and a quadruple-zeta one, in PySCF (11 atoms): 295 s on 8 vCPUs (AMD EPYC)."]}